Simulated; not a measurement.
{"material": "Fm-3m CdF₂(111) on I-42d SiO₂(110)", "family": "junctions of semiconductors and insulators", "design": {"substrate": "SiO2 I-42d", "film": "CdF2", "fit": 1}, "method": "One abrupt interface between two stoichiometric slabs in vacuum, at 0 K, with the film strained to the substrate. Indices are on the axes of each space group's standard setting. Each crystal was relaxed beforehand in r²SCAN+rVV10 in VASP. The learned potential PET-MAD ranked its faces and endings, and with D3 chose the arrangement, and but for magnetic metals and some other magnets set the film's thinning and inner displacements and each slab's far face, which DFT holds as they are. r²SCAN+rVV10 in our DFT code (PAW, 480 eV, dipole correction) relaxed up to 6 Å on each side of the interface, and the same atoms of each slab alone, for up to three pairs of endings. The values are those of the pair with the highest work of separation less the cost of its two cuts, which is the potential's less what the bare slabs gain in DFT. That pair's bare substrate is then looked up in a table, made once beforehand, of the slabs that this library's calculations relaxed for the same cut of that face. The lowest in the same cell and on the same k-mesh is taken, unless one on another mesh, or in a smaller cell that tiles this one, is clearly lower. Any with more paired anions is passed over. The table's slab is run as it stands, in this cell and on this k-mesh, and here it's 0.98 J/m² lower than the search's own. So the work of separation, the substrate's bare levels and the dipole are that slab's. The bare film is the search's own, and may not be its lowest. The film is then joined to that slab again, as it is wherever under 0.5 J/m² of work is left. On that build the new cell ends within 0.05 J/m² of the first, so the first is reported, with none of its values from that build. The field that carries the joined cell's band edges to the interface is still fitted with the search's own slab. Band edges are those of the unstrained bulk crystals in HSE06, plus any spin–orbit shift, lined up by the atoms' potentials in each slab's middle, and followed to the interface along any field there. The spin–orbit shifts of CdF₂ are from r²SCAN in VASP.", "check_against_measurements": {"summary": "The valence offsets were compared with published measurements on 103 pairs, whatever face was measured, and the conduction offsets on 40, many of them derived from measured gaps. They were 0.91 and 0.93 eV off (root mean square). Half of the valence offsets were within 0.38 eV, but 19 missed by over 1 eV, and the worst by 3.9 eV. Sorted afterwards, those with a face that is said to be made neutral by a partly filled plane, or with a warning of a field, did no better than predicting no change, and those with a gap of over 6 eV were about 1.2 eV off. The work and the dipole are unchecked. About a fifth of the library was added after this comparison: most of its magnets, ordered alloys and semimetals, every crystal of over 24 atoms, and those with Pr, Nd or a noble gas.", "properties": {"valence offset": {"bar": "missed, with a mean error in a change of 0.92 eV, against a bar of 0.35 and 1.76 for predicting no change", "least_change_taken_as_resolved": "0.95 eV"}, "conduction offset": {"bar": "missed, with a mean error in a change of 0.70 eV, against a bar of 0.35 and 1.42 for predicting no change", "least_change_taken_as_resolved": "0.95 eV"}}}, "known_limit": "Our DFT code often warns that a k-mesh, which is shifted off Γ, lacks the crystal's symmetry. For 107 bulk crystals with that warning, the HSE06 gaps were within 0.1 eV of VASP's. Its effect on the slabs is untested.", "warnings": ["Nothing tests how far the two crystals would react in time, or whether this interface could be grown. Other faces, endings or oxygen contents can give very different values."], "caution": "Some of these results are doubtful; see the notes after them.", "substrate": {"formula": "SiO2", "space_group": "I-42d", "lattice_lengths_A": [4.886, 4.886, 7.298], "face": "(110)", "cells_in_the_ending": 1, "outer_planes_before_relaxing": "O, Si at 0.5 Å, O at 1.0 Å, O at 1.7 Å", "on_the_relaxed_bare_face": "each element's outermost atom lies at a depth of 0.0 Å for O and 1.2 Å for Si", "hse06_gap_eV": 7.83, "r2scan_rvv10_gap_without_spin_orbit_coupling_eV": 6.53, "spin_orbit_coupling_included": false, "bare_ionisation_energy_eV": 9.66, "bare_electron_affinity_eV": 1.83}, "film": {"formula": "CdF2", "space_group": "Fm-3m", "lattice_lengths_A": [5.378, 5.378, 5.378], "face": "(111)", "cells_in_the_ending": 1, "outer_planes_before_relaxing": "F, Cd at 0.8 Å, F at 1.6 Å", "on_the_relaxed_bare_face": "each element's outermost atom lies at a depth of 0.0 Å for F and 0.8 Å for Cd", "note": "The lattice lengths are the unstrained crystal's, and the bare levels the strained film's.", "hse06_gap_eV": 5.22, "r2scan_rvv10_gap_without_spin_orbit_coupling_eV": 3.74, "spin_orbit_coupling_included": true, "bare_ionisation_energy_eV": 9.69, "bare_electron_affinity_eV": 4.47}, "fit": "4 cells of CdF₂(111) on 2 of SiO₂(110), with [1-21] along [1-10], in 50.4 Å² and 138 atoms; the film is strained by +4.9% and −4.0% in the plane and −0.1% along its normal", "values": {"valence_offset_eV": -1.0, "conduction_offset_eV": -3.6, "work_of_separation_J_per_m2": 0.49, "shortest_distance_across_A": 1.62, "interface_dipole_eV": -0.96, "alignment": "staggered (type II), with the lower conduction edge in CdF₂ and the higher valence edge in SiO₂"}, "standard_errors": {"valence_offset_eV": 0.04, "conduction_offset_eV": 0.04, "work_of_separation_J_per_m2": 0.01, "shortest_distance_across_A": 0.1, "interface_dipole_eV": 0.04}, "definitions": {"valence_offset_eV": "The film's valence edge less the substrate's.", "conduction_offset_eV": "The film's conduction edge less the substrate's.", "work_of_separation_J_per_m2": "The energy to part the interface into two relaxed slabs, with the film still strained.", "shortest_distance_across_A": "The shortest distance between an atom of the substrate and one of the film.", "interface_dipole_eV": "How far joining raises the film's levels against the substrate's, from where a common vacuum level puts them.", "standard_errors": "Rough allowances for tied endings or joined cells, a field in a slab, charge in r²SCAN's bands or a semimetal's gap on the k-mesh. They aren't statistical, and leave out the method's own error."}, "search": ["the learned potential PET-MAD, with D3's dispersion, relaxed 32 placings, and has a work of separation of 1.43 J/m² for this one, against its own bare slabs", "SiO₂ ends, before relaxing and in one cell of its face, in O, Si at 0.5 Å, O at 1.0 Å, O at 1.7 Å", "CdF₂ ends, before relaxing and in one cell of its face, in F, Cd at 0.8 Å, F at 1.6 Å"], "other_endings": [], "bonding": "shortest distance across 1.62 Å (F–Si, the film's atom first); contacts within 1.17 times their covalent radii and 0.7 Å of both atoms' shortest: F–Si 4.0 per nm² at 1.62–1.63 Å, Cd–O 5.9 per nm² at 2.06–2.23 Å", "structure": {"cell_A": [[4.75, 5.017, 0.0], [-5.3, 5.017, 0.0], [0.0, 0.0, 50.4]], "symbols": "O Si O O Si O O Si O O Si O O Si O O Si O O Si O O Si O O Si O O Si O O Si O O Si O O Si O O Si O O Si O O Si O O Si O O Si O O Si O O Si O O Si O O Si O F Cd F F Cd F F Cd F F Cd F F Cd F F Cd F F Cd F F Cd F F Cd F F Cd F F Cd F F Cd F F Cd F F Cd F F Cd F F Cd F F Cd F F Cd F F Cd F F Cd F F Cd F F Cd F F Cd F F Cd F", "substrate_atoms": 66, "positions_from_the_learned_potential_A": [[0.73, 2.08, 6.69], [1.91, 2.48, 7.55], [2.5, 3.94, 7.83], [-2.57, 6.5, 8.52], [-2.77, 4.99, 9.04], [0.75, 4.74, 9.57], [3.26, 4.74, 10.27], [-5.29, 5.02, 10.79], [0.19, 1.53, 11.28], [0.05, 4.03, 12.03], [-0.14, 2.51, 12.52], [-1.92, 7.26, 13.01], [0.86, 2.24, 13.76], [2.38, 2.51, 14.25], [2.56, 4.03, 14.74], [-2.6, 6.54, 15.49], [-2.79, 5.02, 15.98], [0.73, 4.75, 16.47], [3.24, 4.75, 17.21], [-5.3, 5.02, 17.7], [0.19, 1.53, 18.2], [0.05, 4.03, 18.94], [-0.14, 2.51, 19.43], [-1.94, 7.26, 19.87], [0.86, 2.19, 20.65], [2.37, 2.5, 21.11], [2.47, 4.04, 21.57], [-2.53, 6.55, 22.32], [-2.68, 5.05, 22.88], [0.76, 4.54, 23.53], [3.32, 4.57, 24.01], [-0.44, 9.66, 24.51], [0.39, 0.81, 25.49], [0.45, 7.1, 6.69], [1.63, 7.49, 7.55], [-2.53, 3.94, 7.83], [2.46, 6.5, 8.52], [2.25, 4.99, 9.04], [-4.27, 4.74, 9.57], [-1.76, 4.74, 10.27], [-0.26, 5.02, 10.79], [-0.09, 6.55, 11.28], [-0.22, 9.05, 12.03], [-0.41, 7.53, 12.52], [-1.65, 2.24, 13.01], [0.59, 7.26, 13.76], [-2.65, 2.51, 14.25], [-2.46, 4.03, 14.74], [2.43, 6.54, 15.49], [2.24, 5.02, 15.98], [-4.3, 4.75, 16.47], [-1.79, 4.75, 17.21], [-0.27, 5.02, 17.7], [-0.09, 6.54, 18.2], [-0.22, 9.05, 18.94], [-0.41, 7.53, 19.43], [-1.64, 2.2, 19.96], [0.61, 7.32, 20.67], [2.12, 7.5, 21.21], [-2.25, 3.97, 21.74], [2.31, 6.47, 22.45], [2.22, 4.92, 22.91], [-4.22, 4.71, 23.19], [-1.71, 5.01, 24.18], [-0.25, 4.7, 24.78], [0.36, 5.61, 25.95], [-1.9, 3.41, 43.71], [3.87, 4.19, 42.91], [0.69, 8.79, 42.12], [3.81, 4.12, 40.58], [0.62, 8.72, 39.82], [-2.02, 3.28, 39.04], [0.55, 8.65, 37.51], [-2.07, 3.22, 36.73], [3.76, 4.07, 35.96], [-2.08, 3.21, 34.41], [3.75, 4.06, 33.63], [0.58, 8.67, 32.85], [3.71, 3.95, 31.34], [0.5, 8.54, 30.54], [-2.11, 3.16, 29.88], [0.64, 8.26, 28.12], [-0.96, 6.81, 27.28], [3.56, 3.79, 27.1], [0.75, 0.9, 43.71], [1.22, 6.7, 42.91], [3.34, 6.28, 42.12], [1.16, 6.63, 40.58], [3.27, 6.21, 39.82], [0.63, 0.77, 39.04], [3.2, 6.14, 37.51], [0.58, 0.72, 36.73], [1.11, 6.58, 35.96], [0.57, 0.7, 34.41], [1.1, 6.57, 33.63], [3.23, 6.16, 32.85], [0.99, 6.51, 31.33], [3.18, 6.1, 30.58], [0.41, 0.47, 29.73], [3.03, 6.24, 28.0], [1.59, 4.51, 27.46], [-0.13, 8.2, 25.11], [-0.85, 7.17, 43.71], [0.17, 2.93, 42.91], [2.29, 2.52, 42.12], [0.11, 2.87, 40.58], [2.22, 2.45, 39.82], [-0.97, 7.04, 39.04], [2.15, 2.38, 37.51], [-1.02, 6.99, 36.73], [0.06, 2.82, 35.96], [-1.03, 6.98, 34.41], [0.05, 2.81, 33.63], [2.18, 2.4, 32.85], [0.04, 2.74, 31.28], [2.12, 2.39, 30.49], [-1.15, 6.93, 29.62], [1.43, 2.42, 28.28], [-4.78, 5.48, 27.52], [-0.51, 3.28, 25.54], [1.8, 4.66, 43.71], [-2.48, 5.44, 42.91], [-0.36, 5.03, 42.12], [-2.54, 5.38, 40.58], [-0.43, 4.96, 39.82], [1.68, 4.53, 39.04], [-0.5, 4.88, 37.51], [1.63, 4.48, 36.73], [-2.59, 5.33, 35.96], [1.62, 4.47, 34.41], [-2.6, 5.32, 33.63], [-0.47, 4.91, 32.85], [-2.67, 5.31, 31.27], [-0.53, 4.87, 30.6], [1.72, 4.56, 29.8], [-0.44, 4.68, 28.38], [-1.96, 3.29, 27.55], [-2.54, 5.28, 26.99]], "relaxed_positions_A": [[0.73, 2.08, 6.69], [1.91, 2.48, 7.55], [2.5, 3.94, 7.83], [-2.57, 6.5, 8.52], [-2.77, 4.99, 9.04], [0.75, 4.74, 9.57], [3.26, 4.74, 10.27], [-5.29, 5.02, 10.79], [0.19, 1.53, 11.28], [0.05, 4.03, 12.03], [-0.14, 2.51, 12.52], [-1.92, 7.26, 13.01], [0.86, 2.24, 13.76], [2.38, 2.51, 14.25], [2.56, 4.03, 14.74], [-2.6, 6.54, 15.49], [-2.79, 5.02, 15.98], [0.73, 4.75, 16.47], [3.24, 4.75, 17.21], [-5.3, 5.02, 17.7], [0.19, 1.53, 18.2], [0.05, 4.03, 18.94], [-0.14, 2.51, 19.43], [-1.93, 7.25, 19.87], [0.86, 2.19, 20.65], [2.37, 2.5, 21.11], [2.48, 4.04, 21.57], [-2.54, 6.55, 22.32], [-2.69, 5.05, 22.88], [0.76, 4.52, 23.52], [3.3, 4.56, 24.02], [-0.46, 9.68, 24.51], [0.33, 0.83, 25.5], [0.45, 7.1, 6.69], [1.63, 7.49, 7.55], [-2.53, 3.94, 7.83], [2.46, 6.5, 8.52], [2.25, 4.99, 9.04], [-4.27, 4.74, 9.57], [-1.76, 4.74, 10.27], [-0.26, 5.02, 10.79], [-0.09, 6.55, 11.28], [-0.22, 9.05, 12.03], [-0.41, 7.53, 12.52], [-1.65, 2.24, 13.01], [0.59, 7.26, 13.76], [-2.65, 2.51, 14.25], [-2.46, 4.03, 14.74], [2.43, 6.54, 15.49], [2.24, 5.02, 15.98], [-4.3, 4.75, 16.47], [-1.79, 4.75, 17.21], [-0.27, 5.02, 17.7], [-0.09, 6.54, 18.2], [-0.22, 9.05, 18.94], [-0.41, 7.53, 19.43], [-1.64, 2.2, 19.97], [0.6, 7.33, 20.68], [2.12, 7.5, 21.21], [-2.26, 3.96, 21.76], [2.3, 6.47, 22.45], [2.21, 4.91, 22.9], [-4.23, 4.71, 23.22], [-1.73, 5.02, 24.19], [-0.25, 4.71, 24.76], [0.36, 5.62, 25.92], [-1.88, 3.42, 43.67], [3.88, 4.2, 42.88], [0.7, 8.81, 42.09], [3.82, 4.13, 40.55], [0.64, 8.73, 39.79], [-2.0, 3.29, 39.01], [0.56, 8.66, 37.48], [-2.06, 3.24, 36.7], [3.77, 4.09, 35.92], [-2.07, 3.22, 34.38], [3.76, 4.07, 33.6], [0.59, 8.69, 32.82], [3.72, 3.96, 31.32], [0.5, 8.54, 30.5], [-2.09, 3.19, 29.86], [0.68, 8.24, 28.1], [-0.94, 6.83, 27.25], [3.58, 3.81, 27.2], [0.77, 0.91, 43.67], [1.23, 6.71, 42.88], [3.35, 6.3, 42.09], [1.17, 6.64, 40.55], [3.29, 6.22, 39.79], [0.65, 0.78, 39.01], [3.21, 6.15, 37.48], [0.59, 0.73, 36.7], [1.12, 6.6, 35.92], [0.58, 0.72, 34.38], [1.11, 6.58, 33.6], [3.24, 6.18, 32.82], [1.0, 6.52, 31.3], [3.19, 6.11, 30.54], [0.45, 0.49, 29.72], [3.03, 6.26, 28.02], [1.6, 4.53, 27.43], [-0.15, 8.23, 25.16], [-0.83, 7.18, 43.67], [0.18, 2.95, 42.88], [2.3, 2.53, 42.09], [0.12, 2.88, 40.55], [2.24, 2.46, 39.79], [-0.95, 7.05, 39.01], [2.16, 2.39, 37.48], [-1.01, 7.0, 36.7], [0.07, 2.83, 35.92], [-1.02, 6.99, 34.38], [0.06, 2.82, 33.6], [2.19, 2.41, 32.82], [0.05, 2.74, 31.26], [2.12, 2.39, 30.44], [-1.15, 6.94, 29.58], [1.38, 2.45, 28.24], [-4.78, 5.48, 27.52], [-0.52, 3.3, 25.54], [1.82, 4.67, 43.67], [-2.47, 5.45, 42.88], [-0.35, 5.04, 42.09], [-2.53, 5.39, 40.55], [-0.41, 4.97, 39.79], [1.7, 4.55, 39.01], [-0.49, 4.9, 37.48], [1.64, 4.49, 36.7], [-2.58, 5.34, 35.92], [1.63, 4.48, 34.38], [-2.59, 5.33, 33.6], [-0.46, 4.92, 32.82], [-2.66, 5.33, 31.27], [-0.52, 4.88, 30.57], [1.72, 4.57, 29.78], [-0.43, 4.69, 28.35], [-1.94, 3.31, 27.53], [-2.54, 5.31, 27.01]], "largest_force_eV_per_A": 0.06}, "notes_on_the_results": {"warnings": ["The joined cell has rearranged, moving an atom of O in SiO₂ by 1.3 Å and an atom of F in CdF₂ by 2.5 Å, and another search could end elsewhere.", "The crystals have begun to react or mix, and the values include that. These atoms have lost at least half of their shortest bonds to their own crystal, and are bonded to the other: 2 F of CdF₂ (from Cd to Si).", "Alone, the slab of SiO₂ has rearranged, moving an atom of O by 2.7 Å. Its bare levels are that slab's, and the work is measured against it.", "The two joined cells are within 0.1 J/m² of each other, so either may form. The standard errors allow half of the differences between their values.", "The comparison with measurements had each search's own bare slabs and joined cell, so it doesn't test a work that is found this way."]}, "run_times": ["structure search with the learned potential PET-MAD and D3 (138 atoms): 633 s on 16 vCPUs (AMD EPYC).", "r²SCAN+rVV10 potentials and edges of a bulk crystal in our DFT code, 2 runs (3 to 6 atoms): 6 to 8 s each on 16 vCPUs (AMD EPYC).", "HSE06 band edges of a bulk crystal in our DFT code, 2 runs (3 to 6 atoms): 5 to 8 s each on 16 vCPUs (AMD EPYC).", "r²SCAN+rVV10 relaxation of a slab in our DFT code, 3 runs (66 to 138 atoms): 41 to 472 s each on 16 vCPUs (Intel Xeon).", "r²SCAN+rVV10 single point of a slab in our DFT code, 3 runs (66 to 138 atoms): 24 to 232 s each on 16 vCPUs (AMD EPYC, Intel Xeon).", "r²SCAN+rVV10 single point of the table's slab in our DFT code (66 atoms): 62 s on 16 vCPUs (Intel Xeon).", "r²SCAN+rVV10 single point of a slab in our DFT code, 2 runs (138 atoms): 324 to 388 s each on 16 vCPUs (Intel Xeon).", "r²SCAN+rVV10 single point of a slab in our DFT code, 2 runs (66 to 72 atoms): 70 to 104 s each on 8 vCPUs (AMD EPYC, Intel Xeon).", "potentials and band edges of a bulk crystal in our DFT code, in r²SCAN+rVV10, 2 runs (3 to 6 atoms): 5 to 7 s each on 16 vCPUs (AMD EPYC, Intel Xeon).", "search of a film's placings with the learned potential PET-MAD and D3 (138 atoms): 90 s on 16 vCPUs (AMD EPYC).", "r²SCAN+rVV10 relaxation of a slab in our DFT code (138 atoms): 278 s on 16 vCPUs (Intel Xeon).", "HSE06 band edges of SiO₂, at listed points and over the zone, in our DFT code (6 atoms): 9 s on 16 vCPUs (AMD EPYC).", "HSE06 band edges of CdF₂, at listed points and over the zone, in our DFT code (3 atoms): 8 s on 16 vCPUs (Intel Xeon)."]}